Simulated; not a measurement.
{"formula": "Ta7Nb2", "space_group": "P-3m1", "property": "orbital make-up of the electronic states", "method": {"name": "r²SCAN, with Löwdin's projections of the states", "program": "our DFT code", "known_error": "In our tests on 61 crystals, our DFT code and VASP agreed within 0.05 eV on a centre and 1 point on a share nine times in ten, but another choice of orbitals often changes a share by 10 to 60% of itself, and typically moves a centre by 0.1 eV, or by 0.3 for an early metal's d and 0.7 for a metal's p."}, "notes": ["Our DFT code projects the states on free atoms' orbitals, made orthogonal by Löwdin's method, and our own script averages over energy, so counts and shares are approximate.", "A shell's centre is the mean energy of the middle 80% of its filled states, over all its element's atoms, and its marks are the means around their 10% and 90% points. Its count includes its share of the bonds, so a formally empty shell has one too.", "Energies are from the Fermi level, and states are counted down to −17 eV. A shell may have gaps between its marks, so its centre is a mean and needn't be a level. Weight in a distant band can pull a mark far out, and the centre too.", "Densities of states are of both spins, and are converged to about 5%, except beside narrow peaks and in dips. Those at the Fermi level are averaged over about 0.1 eV, so beside a steep edge they take in its tail.", "The rest of the states lies in shells that aren't named, such as most elements' outer s, or in no orbital, as between the atoms. Most metals' empty p shells aren't projected on, so their neighbours' counts and shares take in part of that weight.", "These states are calculated without spin–orbit coupling, which would split Ta 5d."], "values": {"filled_shells": {"Ta 5d": {"electrons_per_atom": 4.0, "centre_eV": -1.69, "lower_mark_eV": -3.6, "upper_mark_eV": -0.3}, "Nb 4d": {"electrons_per_atom": 4.3, "centre_eV": -1.71, "lower_mark_eV": -3.8, "upper_mark_eV": -0.3}}, "states_at_the_fermi_level_per_eV_per_atom": 1.23, "mean_states_per_eV_per_atom_in_ranges_from_the_fermi_level": {"−1.5 to 0 eV": 1.54, "−0.3 to 0 eV": 1.55, "0 to 0.3 eV": 1.07, "0 to 1.5 eV": 0.61}, "shares_at_the_fermi_level_percent": {"Ta 5d": 66, "Nb 4d": 18, "the rest": 15}, "states_at_the_fermi_level_per_eV_per_atom_of_its_element": {"Ta 5d": 1.05, "Nb 4d": 1.02}}, "structure": {"cell": {"a": 4.681, "c": 8.559}, "sites": [["Ta", "1a", 0, 0, 0], ["Ta", "2c", 0, 0, 0.3338], ["Ta", "2d", "1/3", "2/3", 0.1137], ["Ta", "2d", "1/3", "2/3", 0.4494], ["Nb", "2d", "1/3", "2/3", 0.781]], "relaxed_in": "r²SCAN", "starting_structure": "a guess, made by putting other elements into another crystal's structure, and relaxing or resizing it with learned potentials"}, "ground_state": {"method": "r²SCAN", "program": "our DFT code", "energy_above_hull_meV_per_atom": 9, "magnetic_order": "none"}, "notes_on_the_results": {"notes": ["Within 1.5 eV of the Fermi level the density of states, per eV and atom and averaged over about 0.1 eV, is highest (2.07) at −1.45 eV. It stays above half of that from −1.68 to +0.18 eV, which reaches beyond those 1.5 eV. Within 1.5 eV of the Fermi level it is lowest (0.30) at +1.15 eV."]}, "run_times": {"this_property": ["Our DFT code, r²SCAN single point with density of states (9 atoms, 324 k-points, 2,048-point k-mesh for the density of states): 14 s on 16 vCPUs (AMD EPYC)."]}}